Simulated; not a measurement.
{"title": "Ordered monolayers of R–C≡CH (R = 1H,1H,2H,2H-perfluorodecyl) on bare Ag(111)", "method": "Plane-wave PAW DFT in VASP 6.6.1, at 0 K with no vibrations. rev-vdW-DF2 relaxed the structures, and r²SCAN+rVV10, optB88-vdW and BEEF-vdW are single points on those. The three vdW-DFs use VASP's recommended PAW datasets at 500 eV, and r²SCAN+rVV10 harder ones at 600 eV. The single points have real-space projectors, a dipole correction and on a metal a finer mesh of k-points than the relaxations. Smearing is Gaussian, of 0.15 eV on a metal and otherwise 0.03, and energies are extrapolated to none. At each density, rigid molecules with extended chains were packed from random starts, the learned potential PET-MAD-S with D3 relaxed and varied the best of those, and DFT relaxed the lowest few. The free molecule is the lowest of up to four conformers, with its chain extended.", "known_errors": "This kind of calculation missed our marks against measured monolayers, each of which was compared at its measured density, or else at the one with the lowest energy per molecule. For 33 layers the change of work function was off by 0.5 to 0.6 eV (69 to 87%, by the functional), mostly too negative, which is about as poor as guessing one value. Only 8 of those were measured from a clean face, and there rev-vdW-DF2 was off by 0.4 eV (56%). The tilts of 22 were off by 23° (109%), mostly too large. The thicknesses of 13 were off by 18%, and the densities of 18 by 19%, both mostly too small. The energies are unchecked. A second, harder search of 55 random layers found a packing over 0.1 eV lower for 3 of them, by up to 0.3 eV (16%). It moved their changes of work function, which depend strongly on the packing, by about 0.14 eV (12%) on average, and by up to 1.6 eV. Finer k-points moved 16 layers' energies by at most 0.02 eV (0.3% on average). The layer is a perfect crystal with at most three molecules in its cell, on a flat face. So small a cell can space the heads unevenly, which overstates a layer's crowding. A real layer has disordered chains, domains and pinholes, and may rebuild the face, as thiolates do on Cu, Ag and Au by binding adatoms. The search started from the stated form of the head, with acidic protons free to move, so another form may be lower. No barrier to forming the layer, or to its falling apart, was calculated. The energies leave out the entropy that a gas loses on binding, and any solvent, so they don't by themselves say which density forms. ", "face": {"name": "bare Ag(111)", "made": "The slab was cut from the bulk crystal, with 4 atomic layers. The lowest 2 are held at the bulk's places. It keeps the lattice constants of r²SCAN+rVV10, and was relaxed again in each layer's own cell."}, "molecule": {"formula": "C₁₂H₅F₁₇", "smiles": "C#CCCC(F)(F)C(F)(F)C(F)(F)C(F)(F)C(F)(F)C(F)(F)C(F)(F)C(F)(F)F", "R": "1H,1H,2H,2H-perfluorodecyl"}, "equation": "R–C≡CH → RCC* + ½ H₂", "notation": "* marks what is on the face, and a negative energy is downhill from the clean face and the gas. A tilt is from the face's normal, and the thickness runs from the clean face's highest atom to each molecule's highest, both other than H, and is averaged over the cell's molecules. The change of work function is that of the vacuum level over the face, against that under the slab.", "layers": [{"molecules_per_nm²": 3.47, "area_per_molecule_Å²": 28.8, "molecules_in_the_cell": 1, "k_points": "8×8", "energy_of_the_equation_per_molecule_eV": {"rev-vdW-DF2": -0.74, "r²SCAN+rVV10": -1.14, "optB88-vdW": -1.27, "BEEF-vdW": -0.58}, "energy_per_area_in_rev-vdW-DF2_eV_per_nm²": -2.6, "change_of_work_function_eV": {"rev-vdW-DF2": 0.41, "r²SCAN+rVV10": 0.43, "optB88-vdW": 0.44, "BEEF-vdW": 0.57}, "work_function_of_the_clean_slab_eV": {"rev-vdW-DF2": 4.76, "r²SCAN+rVV10": 4.51, "optB88-vdW": 4.77, "BEEF-vdW": 4.63}, "tilt_of_each_tail_degrees": [36], "thickness_Å": 13.8, "gauche_bonds_within_the_cell's_tails": 0, "each_molecule's_bonds_to_the_face_Å": ["C–Ag 2.16, C–Ag 2.38, C–Ag 2.41"], "packings_relaxed_with_the_potential": 65, "DFT's_other_packings_above_it_eV_per_molecule": [0.05]}, {"molecules_per_nm²": 2.78, "area_per_molecule_Å²": 36.0, "molecules_in_the_cell": 1, "k_points": "6×9", "energy_of_the_equation_per_molecule_eV": {"rev-vdW-DF2": -0.71, "r²SCAN+rVV10": -1.06, "optB88-vdW": -1.17, "BEEF-vdW": -0.53}, "energy_per_area_in_rev-vdW-DF2_eV_per_nm²": -2.0, "change_of_work_function_eV": {"rev-vdW-DF2": 0.27, "r²SCAN+rVV10": 0.29, "optB88-vdW": 0.31, "BEEF-vdW": 0.42}, "work_function_of_the_clean_slab_eV": {"rev-vdW-DF2": 4.77, "r²SCAN+rVV10": 4.53, "optB88-vdW": 4.79, "BEEF-vdW": 4.65}, "tilt_of_each_tail_degrees": [49], "thickness_Å": 12.2, "gauche_bonds_within_the_cell's_tails": 0, "each_molecule's_bonds_to_the_face_Å": ["C–Ag 2.18, C–Ag 2.31, C–Ag 2.35"], "packings_relaxed_with_the_potential": 69, "DFT's_other_packings_above_it_eV_per_molecule": [0.02, 0.04]}, {"molecules_per_nm²": 2.32, "area_per_molecule_Å²": 43.2, "molecules_in_the_cell": 1, "k_points": "6×7", "energy_of_the_equation_per_molecule_eV": {"rev-vdW-DF2": -0.66, "r²SCAN+rVV10": -0.98, "optB88-vdW": -1.11, "BEEF-vdW": -0.47}, "energy_per_area_in_rev-vdW-DF2_eV_per_nm²": -1.5, "change_of_work_function_eV": {"rev-vdW-DF2": 0.05, "r²SCAN+rVV10": 0.06, "optB88-vdW": 0.05, "BEEF-vdW": 0.19}, "work_function_of_the_clean_slab_eV": {"rev-vdW-DF2": 4.77, "r²SCAN+rVV10": 4.52, "optB88-vdW": 4.78, "BEEF-vdW": 4.63}, "tilt_of_each_tail_degrees": [57], "thickness_Å": 10.7, "gauche_bonds_within_the_cell's_tails": 0, "each_molecule's_bonds_to_the_face_Å": ["C–Ag 2.18, C–Ag 2.31, C–Ag 2.37"], "packings_relaxed_with_the_potential": 80, "DFT's_other_packings_above_it_eV_per_molecule": [0.0, 0.12]}], "between_the_densities": {"molecules_per_nm²_with_the_lowest_energy_per_molecule": {"rev-vdW-DF2": 3.47, "r²SCAN+rVV10": 3.47, "optB88-vdW": 3.47, "BEEF-vdW": 3.47}, "one_density_is_within_0.05_eV_of_the_lowest_in_every_method": true, "energy_of_each_added_molecule_eV": {"from 2.32 to 2.78 per nm²": {"rev-vdW-DF2": -1.0, "r²SCAN+rVV10": -1.4, "optB88-vdW": -1.5, "BEEF-vdW": -0.8}, "from 2.78 to 3.47 per nm²": {"rev-vdW-DF2": -0.9, "r²SCAN+rVV10": -1.5, "optB88-vdW": -1.7, "BEEF-vdW": -0.8}}, "note": "An added molecule's energy is a small difference between two layers, which magnifies their errors several times."}, "structure_of_one_layer": {"molecules_per_nm²": 3.47, "cell_Å": [[2.883, 4.993, 0.0], [-2.883, 4.993, 0.0], [0.0, 0.0, 42.0]], "atoms_Å": ["Ag -1.44 4.16 1.00 held", "Ag 0.00 3.33 3.35 held", "Ag 1.43 2.49 5.77", "Ag -0.00 6.68 8.06", "Ag 0.00 1.66 1.00 held", "Ag -1.44 5.82 3.35 held", "Ag 0.01 5.00 5.68", "Ag 1.46 4.14 8.08", "Ag 0.00 6.66 1.00 held", "Ag 1.44 5.82 3.35 held", "Ag 2.88 5.00 5.68", "Ag -1.43 4.16 7.94", "Ag 1.44 4.16 1.00 held", "Ag 0.00 8.32 3.35 held", "Ag 1.45 7.48 5.68", "Ag 0.05 1.68 8.13", "C 4.49 0.91 9.66", "C 3.65 0.50 10.48", "C 2.71 0.02 11.49", "C 3.16 -1.33 12.09", "C 2.30 -1.69 13.28", "F 2.25 -0.62 14.16", "F 0.99 -1.93 12.89", "C 2.80 -2.94 14.07", "F 4.16 -2.81 14.23", "F 2.57 -4.04 13.28", "C 2.16 -3.18 15.48", "F 2.43 -2.09 16.26", "F 0.81 -3.28 15.31", "C 2.68 -4.45 16.25", "F 2.39 -5.55 15.50", "F 4.03 -4.34 16.40", "C 2.04 -4.64 17.68", "F 0.70 -4.78 17.54", "F 2.30 -3.53 18.43", "C 2.59 -5.88 18.47", "F 2.34 -7.01 17.73", "F 3.94 -5.75 18.63", "C 1.96 -6.08 19.89", "F 2.18 -4.97 20.65", "F 0.61 -6.27 19.76", "C 2.51 -7.30 20.70", "F 2.32 -8.46 20.03", "F 3.83 -7.15 20.96", "F 1.84 -7.37 21.87", "H 1.70 -0.07 11.05", "H 2.65 0.78 12.29", "H 3.08 -2.14 11.34", "H 4.20 -1.26 12.42"]}, "run_times": ["rev-vdW-DF2 relaxation of a molecule in VASP, with the learned potential PET-MAD-S choosing the steps (34 atoms): 715 s on 32 vCPUs (AMD EPYC).", "single points of a molecule in VASP, in rev-vdW-DF2, optB88-vdW, BEEF-vdW (34 atoms): 3,075 s on 32 vCPUs (AMD EPYC).", "single points of a molecule in VASP, in r²SCAN+rVV10 (34 atoms): 609 s on 32 vCPUs (AMD EPYC).", "single points of a molecule in VASP, in rev-vdW-DF2, optB88-vdW (34 atoms): 1,267 s on 32 vCPUs (AMD EPYC).", "rev-vdW-DF2 relaxation of a molecule in VASP, with the learned potential PET-MAD-S choosing the steps (2 atoms): 160 s on 8 vCPUs (AMD EPYC).", "single points of a molecule in VASP, in rev-vdW-DF2, optB88-vdW, BEEF-vdW (2 atoms): 206 s on 8 vCPUs (AMD EPYC).", "single points of a molecule in VASP, in r²SCAN+rVV10 (2 atoms): 183 s on 8 vCPUs (AMD EPYC).", "search over packings with the learned potential PET-MAD-S and D3, 3 runs (49 to 57 atoms): 217 to 421 s each on 16 vCPUs (AMD EPYC, Intel Xeon).", "rev-vdW-DF2 relaxation in VASP, with the learned potential PET-MAD-S choosing the steps, 11 runs (16 to 49 atoms): 478 to 2,112 s each on 16 vCPUs (AMD EPYC, Intel Xeon).", "single points in VASP, in rev-vdW-DF2, optB88-vdW, BEEF-vdW, 5 runs (16 to 49 atoms): 1,177 to 2,822 s each on 16 vCPUs (AMD EPYC).", "single points in VASP, in r²SCAN+rVV10, 6 runs (16 to 57 atoms): 1,772 to 4,911 s each on 32 vCPUs (AMD EPYC).", "single points in VASP, in rev-vdW-DF2, with spin (49 atoms): 1,309 s on 16 vCPUs (AMD EPYC).", "rev-vdW-DF2 relaxation in VASP, with the learned potential PET-MAD-S choosing the steps, 6 runs (53 to 57 atoms): 1,213 to 2,359 s each on 32 vCPUs (AMD EPYC).", "single points in VASP, in rev-vdW-DF2, optB88-vdW, BEEF-vdW, 3 runs (53 to 57 atoms): 1,323 to 2,907 s each on 32 vCPUs (AMD EPYC, Intel Xeon).", "single points in VASP, in rev-vdW-DF2, with spin, 2 runs (53 to 57 atoms): 567 to 674 s each on 32 vCPUs (AMD EPYC)."]}